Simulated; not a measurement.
{"formula": "Ca10(AsO4)6Se", "space_group": "P-3", "property": "phonon spectrum", "method": {"name": "harmonic phonons by finite displacements in r²SCAN", "program": "The DFT code for the forces and phonopy 4.13 for the interpolation, with our own scripts for the force constants and sums", "known_error": "In our tests of r²SCAN on insulators without moments, the highest optical frequency at Γ, without any longitudinal shift, was typically 1.3% from the measured one (91 crystals) and the entropy at 298 K 1.2% (62), with nine in ten within about 6 and 4%, but one soft polar mode was 30% too low."}, "notes": ["The force constants are from frozen waves at 4 distinct wavevectors, on a superlattice that is at least 13 Å across.", "The LO–TO splitting is from Born charges and ε∞ found by perturbation theory with r²SCAN.", "The optical frequencies at Γ are without the shift of the longitudinal modes.", "The sums over the modes are given whether or not the crystal survives to each temperature, and leave out anharmonicity and thermal expansion.", "An instability between the calculated wavevectors could be missed, as could a weak one to a uniform strain.", "The Debye temperature is that of a Debye spectrum with the same mean frequency, and can lie far from the usual one, which rests on the sound waves.", "The dispersion's lines are in the reciprocal axes of the conventional cell, and run from Γ up to the wave that doubles the primitive cell. A point with * is interpolated, which is least sure for the lowest branches, and can make a real mode imaginary. At ζ = 0 the longitudinal modes have their shift for that direction. Only the lowest and the highest modes are listed, and … stands for the rest.", "The remaining notes are on the crystal's structure and ground state.", "The gap in r²SCAN is typically 20 to 30% too narrow, by our tests."], "values": {"has_imaginary_modes": false, "highest_frequency_cm-1": 911, "optical_frequencies_at_gamma_cm-1": [51, 51, 79, 79, 84, 90, 90, 97, 100, 103, 103, 115, 115, 116, 118, 118, 132, 132, 133, 134, 137, 147, 147, 150, 154, 154, 162, 162, 163, 164, 164, 164, 182, 182, 183, 184, 186, 193, 193, 194, 194, 201, 205, 220, 220, 227, 227, 232, 232, 234, 238, 240, 240, 241, 252, 252, 268, 268, 268, 268, 268, 268, 277, 277, 301, 305, 350, 350, 353, 360, 361, 361, 366, 366, 374, 374, 386, 390, 415, 415, 419, 419, 426, 426, 434, 434, 444, 444, 444, 453, 453, 458, 464, 464, 467, 478, 797, 800, 800, 800, 800, 805, 805, 805, 805, 820, 820, 831, 831, 834, 834, 836, 847, 851, 857, 857, 857, 858, 858, 896], "highest_longitudinal_frequency_at_gamma_cm-1": 911, "frequencies_at_zone_boundary_cm-1": {"L": [39, 73, 78, 83, 85, 89, 92, 94, 95, 97, 100, 103, 109, 112, 115, 118, 119, 121, 123, 126, 130, 131, 134, 136, 138, 140, 146, 150, 150, 154, 159, 160, 162, 165, 173, 175, 177, 178, 181, 190, 192, 193, 199, 202, 204, 206, 219, 220, 225, 229, 229, 234, 238, 241, 241, 247, 248, 254, 256, 260, 262, 267, 269, 273, 278, 278, 285, 288, 292, 345, 348, 349, 363, 367, 369, 374, 375, 380, 380, 387, 395, 417, 417, 418, 419, 424, 424, 428, 433, 434, 438, 447, 448, 456, 468, 473, 479, 488, 489, 797, 799, 800, 801, 805, 805, 806, 814, 815, 816, 822, 824, 825, 832, 835, 835, 845, 846, 859, 859, 871, 872, 889, 896], "M": [41, 52, 52, 58, 59, 70, 83, 83, 93, 97, 98, 100, 108, 108, 114, 117, 122, 122, 128, 129, 130, 133, 133, 137, 138, 144, 148, 151, 152, 157, 158, 160, 165, 168, 170, 171, 171, 178, 185, 188, 191, 195, 198, 201, 205, 212, 212, 218, 223, 225, 230, 237, 238, 240, 242, 246, 249, 253, 256, 256, 261, 268, 270, 276, 278, 285, 292, 307, 308, 348, 351, 359, 360, 362, 362, 367, 373, 373, 374, 382, 384, 418, 419, 426, 428, 429, 430, 432, 436, 441, 443, 450, 450, 457, 464, 468, 474, 477, 478, 795, 797, 801, 802, 803, 805, 808, 810, 812, 816, 823, 827, 833, 833, 838, 849, 850, 855, 855, 857, 860, 867, 880, 893], "A": [65, 65, 73, 73, 83, 83, 86, 87, 87, 95, 108, 108, 114, 119, 119, 120, 120, 125, 127, 135, 138, 138, 138, 138, 142, 142, 142, 143, 144, 147, 147, 152, 167, 167, 175, 177, 177, 179, 187, 187, 189, 197, 202, 202, 207, 207, 209, 213, 221, 221, 222, 236, 236, 237, 243, 243, 248, 249, 249, 265, 268, 268, 271, 276, 276, 285, 290, 290, 296, 345, 345, 358, 362, 362, 372, 375, 376, 376, 380, 380, 394, 415, 415, 419, 419, 422, 422, 424, 429, 429, 448, 458, 458, 458, 461, 461, 469, 491, 508, 799, 799, 799, 800, 800, 806, 808, 808, 818, 818, 825, 825, 828, 829, 830, 830, 852, 860, 864, 864, 866, 868, 868, 906]}, "dispersion_cm-1": {"(ζ, 0, 0)": {"ζ = 0": [0, 0, 0, 51, 58, 79, 79, 84, 90, 94, 97, 100, 103, 103, 115, 115, 116, 118, 130, 132, 132, "…", 857, 857, 858, 858, 880, 896], "ζ = 1/4*": [29, 30, 44, 60, 61, 72, 78, 81, 86, 93, 96, 98, 110, 112, 113, "…", 857, 859, 862, 880, 895], "ζ = 1/2": [41, 52, 52, 58, 59, 70, 83, 83, 93, 97, 98, 100, 108, 108, 114, 117, "…", 857, 860, 867, 880, 893]}, "(ζ, ζ, 0)": {"ζ = 0": [0, 0, 0, 51, 58, 79, 79, 84, 90, 94, 97, 100, 103, 103, 115, 115, 116, 118, 130, 132, 132, "…", 857, 857, 858, 858, 880, 896], "ζ = 1/3*": [36, 57, 61, 61, 66, 66, 75, 84, 84, 97, 98, 103, 103, 114, 114, 122, 123, 123, 125, 126, 126, 129, "…", 854, 856, 856, 860, 868, 886, 886], "ζ = 1/2": [41, 52, 52, 58, 59, 70, 83, 83, 93, 97, 98, 100, 108, 108, 114, 117, "…", 857, 860, 867, 880, 893]}, "(0, 0, ζ)": {"ζ = 0": [0, 0, 0, 51, 51, 79, 79, 84, 90, 90, 98, 101, 103, 103, 115, 115, 116, 118, 118, 132, 132, 134, 134, 147, "…", 857, 857, 857, 858, 858, 870, 911], "ζ = 1/4*": [38, 38, 59, 59, 73, 83, 83, 89, 96, 101, 101, 105, 105, 109, 111, 111, 118, 118, 122, 131, 131, 131, 137, 143, 143, "…", 858, 860, 860, 864, 864, 869, 909], "ζ = 1/2": [65, 65, 73, 73, 83, 83, 86, 87, 87, 95, 108, 108, 114, 119, 119, 120, 120, 125, 127, 135, 137, 137, 138, 138, "…", 860, 864, 864, 866, 868, 868, 906]}}, "density_of_states": {"bin_width_cm-1": 50, "percent_of_modes": [1, 7, 14, 13, 11, 9, 2, 8, 9, 6, 0, 0, 0, 0, 0, 2, 12, 5, 0]}, "mean_frequency_cm-1": 362, "mean_frequency_by_element_cm-1": {"Ca": 202, "As": 332, "O": 446, "Se": 117}, "debye_temperature_of_the_mean_frequency_K": 694, "widest_gap_cm-1": 285, "branch_groups": [{"branches": 69, "range_cm-1": [0, 310], "kinetic_energy_percent": {"Ca": 41, "O": 38, "As": 16}}, {"branches": 12, "range_cm-1": [344, 397], "kinetic_energy_percent": {"O": 88}}, {"branches": 18, "range_cm-1": [415, 509], "kinetic_energy_percent": {"O": 82, "As": 13}}, {"branches": 24, "range_cm-1": [794, 911], "kinetic_energy_percent": {"O": 85, "As": 15}}], "zero_point_energy_meV_per_atom": 67.2, "vibrational_free_energy_meV_per_atom": {"50 K": 67, "100 K": 65, "200 K": 54, "298 K": 36, "600 K": -56, "1000 K": -233}, "vibrational_entropy_J_per_K_mol_atoms": {"50 K": 1.6, "100 K": 5.9, "200 K": 14.5, "298 K": 21.4, "600 K": 36.2, "1000 K": 48.2}, "isochoric_heat_capacity_J_per_K_mol_atoms": {"50 K": 3.6, "100 K": 9.1, "200 K": 15.6, "298 K": 19.0, "600 K": 22.9, "1000 K": 24.1}, "isochoric_specific_heat_at_298_K_J_per_g_K": 0.592, "mean_on_site_force_constant_N_per_m": {"Ca": 113, "As": 815, "O": 255, "Se": 73}, "rms_displacement_along_one_axis_at_298_K_Å": {"Ca": 0.097, "As": 0.078, "O": 0.116, "Se": 0.105}, "rms_displacement_along_one_axis_at_0_K_Å": {"Ca": 0.051, "As": 0.036, "O": 0.063, "Se": 0.046}, "rms_displacement_by_axis_at_298_K_Å": {"Ca": {"c": 0.09, "perpendicular to c": 0.101}, "As": {"c": 0.078, "perpendicular to c": 0.078}, "O": {"c": 0.111, "perpendicular to c": 0.118}, "Se": {"c": 0.12, "perpendicular to c": 0.096}}}, "structure": {"cell": {"a": 9.757, "c": 6.983}, "sites": [["Ca", "2d", "1/3", "2/3", 0.0012], ["Ca", "2d", "1/3", "2/3", 0.4845], ["Ca", "6g", 0.019, 0.2628, 0.2588], ["As", "6g", 0.025, 0.3995, 0.7513], ["O", "6g", 0.0712, 0.2932, 0.5997], ["O", "6g", 0.1005, 0.402, 0.9683], ["O", "6g", 0.1158, 0.5932, 0.6871], ["O", "6g", 0.1742, 0.688, 0.252], ["Se", "1a", 0, 0, 0]], "relaxed_in": "r²SCAN", "starting_structure": "a guess, made by putting other elements into another crystal's structure, and relaxing or resizing it with learned potentials"}, "ground_state": {"method": "r²SCAN", "program": "dft", "energy_above_hull_meV_per_atom": 0, "magnetic_order": "none"}, "notes_on_the_results": {"notes": ["The zone's boundary is listed only where a wave doubles the cell. The softest mode there has 51% of its kinetic energy on O, 22% on Ca, 14% on As and 12% on Se. O moves furthest."]}, "run_times": {"this_property": ["r²SCAN single point, 190 runs: from 21 s (41 atoms, 48 k-points) to 2.3 min (82 atoms, 24 k-points) on 16 vCPUs, summing to 3.4 h.", "r²SCAN DFPT permittivity and Born charges with their ground state (41 atoms, 24 k-points, further k-points of its own for the field's response): 36 s on 16 vCPUs (AMD EPYC).", "phonopy, phonon spectrum and thermal properties from given force constants (41 atoms): 17 s on 4 vCPUs (AMD EPYC).", "phonopy, phonon density of states from given force constants (41 atoms): 10 s on 4 vCPUs (AMD EPYC).", "phonopy, phonon dispersion from given force constants (41 atoms): 3 s on 4 vCPUs (AMD EPYC).", "Together these used 54 vCPU-hours."]}}